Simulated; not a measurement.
{"series": "Paramagnetic C on a cation's site, where that cation's formal charge and the defect's charge add to +6, with S = 1", "what_changes": "the host or the site, and with them perhaps the atom that holds the spin", "about": "These values are gathered from the members' own records, and the series may have further members that aren't given here. A pair of members is compared in the methods that have both. The methods disagree on it if two put it in opposite orders, each by more than any stated margin, and it's otherwise too close to tell if one is within that margin. Signs are counted likewise. A percentage is null where the mean size is within the margin. Agreement between methods doesn't show that they're right.", "quantities": [{"quantity": "the isotropic hyperfine coupling of ¹³C, in MHz", "methods_and_checks": ["These are calculated by DFT in VASP, in HSE06, a dielectric-dependent PBE0, r²SCAN and PBEsol, all at HSE06's static structure, with no spin–orbit coupling. Even in the hybrids, a small isotropic part can be off by tens of per cent or more for that reason, as each record's tests on radicals show. Each cell has one k-point. For the same spin density a coupling goes as 1/S. Against measured couplings, HSE06's median error in size was 7% for nuclei other than transition-metal guests' own, which passed our check, and 39% for those, which missed it: d³ and d⁵ ions were too small, and the d⁷ and d⁸ ions of Co, Ni and Cu too large."], "members": [{"member": "C_Al(+3) in α-Al₂O₃", "HSE06": -0.1, "DD-PBE0": -0.09, "r²SCAN": -0.05, "PBEsol": -0.34}, {"member": "C_La(+3) in hexagonal La₂O₃", "note": "perhaps not the lowest state", "HSE06": -1.73, "DD-PBE0": -1.76, "r²SCAN": -2.72, "PBEsol": -2.36}], "agreement": {"margin": 1.0, "all methods": {"on_each_member's_sign": {"agree": 1, "disagree": 0, "too_close_to_tell": 1}, "on_each_pair's_order": {"agree": 1, "disagree": 0}}, "DD-PBE0 against HSE06": {"on_each_member's_sign": {"agree": 1, "disagree": 0, "too_close_to_tell": 1}, "on_each_pair's_order": {"agree": 1, "disagree": 0}, "mean_difference": -0.01, "mean_absolute_difference_as_percent_of_the_mean_size": null, "mean_absolute_difference_in_changes_between_members_as_percent_of_their_mean_size": 2.5}, "r²SCAN against HSE06": {"on_each_member's_sign": {"agree": 1, "disagree": 0, "too_close_to_tell": 1}, "on_each_pair's_order": {"agree": 1, "disagree": 0}, "mean_difference": -0.47, "mean_absolute_difference_as_percent_of_the_mean_size": null, "mean_absolute_difference_in_changes_between_members_as_percent_of_their_mean_size": 63.8}, "PBEsol against HSE06": {"on_each_member's_sign": {"agree": 1, "disagree": 0, "too_close_to_tell": 1}, "on_each_pair's_order": {"agree": 1, "disagree": 0}, "mean_difference": -0.435, "mean_absolute_difference_as_percent_of_the_mean_size": null, "mean_absolute_difference_in_changes_between_members_as_percent_of_their_mean_size": 23.9}}}, {"quantity": "the net spin in the space that is nearer to the guest than to any other atom, in electrons", "methods_and_checks": ["These are calculated by DFT in VASP, in HSE06, a dielectric-dependent PBE0, r²SCAN and PBEsol, all at HSE06's static structure, with no spin–orbit coupling. Even in the hybrids, a small isotropic part can be off by tens of per cent or more for that reason, as each record's tests on radicals show. Each cell has one k-point. For the same spin density a coupling goes as 1/S. Against measured couplings, HSE06's median error in size was 7% for nuclei other than transition-metal guests' own, which passed our check, and 39% for those, which missed it: d³ and d⁵ ions were too small, and the d⁷ and d⁸ ions of Co, Ni and Cu too large."], "members": [{"member": "C_Al(+3) in α-Al₂O₃", "HSE06": 0.001, "DD-PBE0": 0.001, "r²SCAN": 0.001, "PBEsol": 0.001}, {"member": "C_La(+3) in hexagonal La₂O₃", "note": "perhaps not the lowest state", "HSE06": -0.002, "DD-PBE0": -0.002, "r²SCAN": -0.003, "PBEsol": -0.001}], "agreement": {"margin": 0.02, "all methods": {"on_each_member's_sign": {"agree": 0, "disagree": 0, "too_close_to_tell": 2}, "on_each_pair's_order": {"agree": 0, "disagree": 0, "too_close_to_tell": 1}}, "DD-PBE0 against HSE06": {"on_each_member's_sign": {"agree": 0, "disagree": 0, "too_close_to_tell": 2}, "on_each_pair's_order": {"agree": 0, "disagree": 0, "too_close_to_tell": 1}, "mean_difference": 0.0, "mean_absolute_difference_as_percent_of_the_mean_size": null, "mean_absolute_difference_in_changes_between_members_as_percent_of_their_mean_size": null}, "r²SCAN against HSE06": {"on_each_member's_sign": {"agree": 0, "disagree": 0, "too_close_to_tell": 2}, "on_each_pair's_order": {"agree": 0, "disagree": 0, "too_close_to_tell": 1}, "mean_difference": -0.0005, "mean_absolute_difference_as_percent_of_the_mean_size": null, "mean_absolute_difference_in_changes_between_members_as_percent_of_their_mean_size": null}, "PBEsol against HSE06": {"on_each_member's_sign": {"agree": 0, "disagree": 0, "too_close_to_tell": 2}, "on_each_pair's_order": {"agree": 0, "disagree": 0, "too_close_to_tell": 1}, "mean_difference": 0.0005, "mean_absolute_difference_as_percent_of_the_mean_size": null, "mean_absolute_difference_in_changes_between_members_as_percent_of_their_mean_size": null}}}]}